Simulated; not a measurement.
{"formula": "Cs2CuCrSe4", "space_group": "Fddd", "property": "plasma frequency and Fermi velocity", "method": {"name": "r²SCAN+rVV10", "program": "The DFT code and BoltzTraP2 26.3.1", "known_error": "In our tests on 28 metals, its plasma frequencies missed the measured ones by 13% in the median and were mostly too high, most of all in the magnets Fe and FeSn, at 1.7 and 2.6 times the measured."}, "notes": ["BoltzTraP2 interpolated the bands from 221 irreducible k-points. The sums over the Fermi surface are at 300 K, without spin–orbit coupling. The plasma frequency is Drude's, unscreened. All electrons are taken to have one mean free path λ, which isn't calculated. Correlations that make electrons heavier are left out.", "These are the figures of the magnetic order that is given, and can change much with that order.", "The remaining notes are on the crystal's structure and ground state.", "Without a U, r²SCAN+rVV10 can turn an insulating sulfide or selenide with moments into a metal, as r²SCAN did GaV₄S₈ in our tests, though most such metals had no gap in HSE06 either.", "r²SCAN+rVV10 can give a metal moments that are too large, or that the real one lacks, and can choose the wrong order."], "structure": {"origin_choice": 2, "cell": {"a": 5.72, "b": 14.055, "c": 24.839}, "sites": [["Cs", "16g", 0.125, 0.125, 0.446], ["Cu", "8a", 0.125, 0.125, 0.125], ["Cr", "8b", 0.125, 0.125, 0.625], ["Se", "32h", 0.1101, 0.2826, 0.9278]], "relaxed_in": "r²SCAN+rVV10", "starting_structure": "a guess, made by putting other elements into another crystal's structure, and relaxing or resizing it with learned potentials"}, "values": {"plasma_frequency_eV": 1.06, "rms_fermi_velocity_1e5_m_per_s": 1.54, "resistivity_times_mean_free_path_1e-16_ohm_m2": 83.1, "lowest_plasma_frequency_eV": 0.42, "highest_plasma_frequency_eV": 1.68, "resistivity_times_mean_free_path_along_best_axis_1e-16_ohm_m2": 38.2, "resistivity_times_mean_free_path_along_worst_axis_1e-16_ohm_m2": 269, "spin_polarisation_of_current_percent": 100}, "ground_state": {"method": "r²SCAN+rVV10", "program": "dft", "energy_above_hull_meV_per_atom": 44, "magnetic_order": "ferromagnetic"}, "notes_on_the_results": {"notes": ["The plasma frequency is 1.68 eV along a, 0.58 along b and 0.42 along c, with a root mean square of 1.06.", "The resistivity times λ is 38.2 × 10⁻¹⁶ Ω m² along a, 162 along b and 269 along c, with a harmonic mean of 83.1.", "The mean plasma frequency is 1.06 eV for the majority spin and 0.00 eV for the minority spin, which add in squares. In these sums the two spins have 0.56 and 0.00 states per eV and atom. With one relaxation time, the current's spin polarisation is 100%, in favour of the majority spin."]}, "run_times": {"this_property": ["r²SCAN+rVV10 single point with band energies, 5 runs (16 atoms, 225 k-points, spin-polarised): from 68 s (bands at 42 k-points) to 2.5 min (bands at 320 k-points) on 16 vCPUs (Intel Xeon), summing to 8.9 min.", "BoltzTraP2, band interpolation and Boltzmann transport, 3 runs (16 atoms, 12 bands): from 2 s (42 irreducible k-points) to 3 s (221 irreducible k-points) on 4 vCPUs (Intel Xeon), summing to 7 s.", "Together these used 2.4 vCPU-hours."]}}